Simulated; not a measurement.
{"formula": "Ba3CeMgS6", "space_group": "R-3c", "property": "Bader charges", "method": {"name": "r²SCAN+rVV10, with Bader's analysis of the density", "program": "our DFT code", "known_error": "In our tests on over 100 crystals, our DFT code's and VASP's mean charges of an element differed by 0.01 e in the median, and by about 0.3 e at most, in perchlorates, where our DFT code's match a calculation with all the electrons."}, "notes": ["A Bader charge is not an oxidation state: in a salt it's usually smaller, and in an alloy it also counts how the atoms share the space.", "Our own script averages the atoms' charges, and gives any maximum of the density on a bond between two like atoms of a non-metal or metalloid to those atoms.", "The remaining notes are on the crystal's structure and ground state.", "r²SCAN leaves the 4f electron of trivalent Ce at the Fermi level, which can make an insulator a metal. A partly filled 4f shell has several states in r²SCAN, and a calculation can end in one that is up to 0.1 eV per atom above the lowest.", "The gap in r²SCAN+rVV10 is typically 20 to 30% too narrow, by our tests."], "caution": "The crystal's structure or ground state is in some doubt; see the notes after the results.", "structure": {"cell": {"a": 12.06, "c": 13.725}, "sites": [["Ba", "18e", 0.3797, 0, 0.25], ["Ce", "6a", 0, 0, 0.25], ["Mg", "6b", 0, 0, 0], ["S", "36f", 0.0257, 0.1812, 0.3829]], "relaxed_in": "r²SCAN+rVV10", "starting_structure": "a guess, made by putting other elements into another crystal's structure, and relaxing or resizing it with learned potentials"}, "values": {"mean_charges_e": {"Ba": 1.49, "Ce": 1.93, "Mg": 1.69, "S": -1.35}, "mean_basin_volumes_Å3": {"Ba": 26.2, "Ce": 19.5, "Mg": 5.6, "S": 30.7}}, "ground_state": {"method": "r²SCAN+rVV10", "program": "our DFT code", "energy_above_hull_meV_per_atom": 0, "magnetic_order": "none"}, "notes_on_the_results": {"notes": ["The remaining notes are on the crystal's structure and ground state.", "Its Ce comes out tetravalent, with no moment, which is doubtful in a compound without N, O, F or Cl: in our tests Ce was trivalent in all 30 such compounds that had a gap and a measured structure, though most of their formulas ask for that. So the real crystal, if it exists, may have moments on Ce, and then a narrower gap or none, whatever the method's usual error."]}, "run_times": {"this_property": ["Our DFT code, r²SCAN+rVV10 single point with Bader charges (22 atoms, 80 k-points): 18 s on 16 vCPUs (Intel Xeon)."]}}